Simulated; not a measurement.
{"reaction": "WF6 + (CH3)3CNH2 → W((CH3)3CNH)F5 + HF", "what": "Protolysis in the gas: the (CH3)3CNH of (CH3)3CNH2 takes the place of F on W, and that leaves with its H.", "about": "One reaction of two uncharged molecules in the gas. The first is a precursor for atomic layer or chemical vapour deposition, a fragment of one or the product of its earlier exchanges, and the other a co-reactant, etchant, by-product or radical that it may meet. Such reactions run where doses overlap, and are only analogues of those on a surface. The reaction was listed by rule, so the same pair may react faster in another way, and its molecules may never have been made. Each is taken as a monomer, though some, such as BH3 and many of Al's, dimerise. Formulas show which atoms are joined, and no multiple bonds.", "method": {"program": "PySCF 2.15.1, in Gaussian basis sets with density fitting. Elements beyond Kr have scalar-relativistic core potentials, and lighter ones no relativity.", "search": "The learned potential OrbMol-v2 searched each molecule's shapes, conformers and spins. It sought the path from random guesses with the bonds half made, and by drawing the free molecules together, and followed each saddle down on both sides. Isomers of one complex are taken to interconvert freely.", "structures": "The lowest few forms of each molecule and the lowest path's saddles were relaxed in ωB97X-D3(BJ), in def2-TZVP with def2-SVP on C and H. So were that path's intermediates, and the reactants' complex and the deepest one where the potential binds them by over 34 kJ/mol, in one whole spin. That functional also gave the harmonic vibrations (by finite differences), the dipoles, the Mayer bond orders and the Hirshfeld charges, whose free atoms are spherical, spin-restricted Hartree–Fock ones.", "energies": "Single points on those structures in def2-TZVPD, with no counterpoise correction. ωB97M-V is the main method, and each molecule has the spin that is lowest in it. Open shells are unrestricted, and so is a singlet saddle, pair's complex or molecule with a partly filled d shell, where ωB97X-D3(BJ) finds that lower. Those states were tested for stability only in that functional, from which the others start. The d⁰ molecules of Cr, Ru and Os were tested too, unless a doubt says otherwise, but are taken as open shells only where all four functionals prefer that by 8 kJ/mol or more, since exact exchange favours it. Other singlet molecules are restricted and untested. r²SCAN has no exact exchange, and usually puts barriers too low. Spin–orbit coupling is left out, but for the levels of free O, OH and halogen atoms, which are from separate first-order PBE0 runs in our DFT code.", "thermal_terms": "Ideal gases at 1 bar, of rigid rotors with unscaled harmonic vibrations, each in one conformer. The entropy of modes under about 100 cm⁻¹ is damped by Grimme's formula. All the methods share these terms.", "rates": "Transition-state theory from the free reactants over each saddle, with Eckart's tunnelling. That is in series with their meeting, as hard spheres 5 Å across, and with the products' parting, by detailed balance with such a meeting (or for a single product, with its falling apart at kT/h). They're forward rates, in the limit of high pressure, with any complex in a steady state. An error of 10 kJ/mol changes one eightfold at 300 °C. The shared entropies' error can be tenfold too, and isn't in the spread."}, "known_errors": ["Against measurements on small molecules, ωB97M-V missed three of our five marks. Its reaction enthalpies are off by 7 kJ/mol on average (8%) in 27 cases with no transition metal, which passed, and by 20 (24%) in 14 with one, which missed. Its 16 rates of abstraction are off threefold on average, which passed. Its 12 other rates are off twentyfold, and their changes between like cases by 106%, which missed. The worst are its only two of transition metals: Ti(NMe2)4 with NH3 is ten million times too slow, for no known reason, and Fe(CO)4 with H2, which changes spin, 20,000 times too fast. Its 20 activation energies are off by 7 kJ/mol (42%), which missed. In that order CCSD(T), which lacks that Ti case, is off by 6%, 16%, elevenfold, eightfold and 21%. Four more cases have no calculated rate. Nearly all the rates are of silanes and germanes, and none is of Mo, W, Ru, Rh or Ir, nor of an exchange between centres, a silylation, an addition to an oxo or a transfer of O.", "In 47 random cases with a rate, most of them small, a separate search from other random starts gave one over ten times higher in 1 (2%), by 300,000 times, and over ten times lower in 2.", "DFT refines only the potential's lowest saddle for a stage, unless that fails. "], "molecules": {"WF6": {"spin": "singlet", "reacting_bonds": ["W–F 1.84 Å, order 1.09"], "charges_e": ["W +0.99"], "dipole_D": 0.0, "symmetry_number": 24}, "(CH3)3CNH2": {"spin": "singlet", "reacting_bonds": ["H–N 1.02 Å, order 0.99"], "dipole_D": 1.29, "symmetry_number": 1}, "W((CH3)3CNH)F5": {"spin": "singlet", "reacting_bonds": ["W–N 1.92 Å, order 1.39"], "charges_e": ["W +0.90"], "dipole_D": 5.38, "symmetry_number": 1}, "HF": {"spin": "singlet", "reacting_bonds": ["H–F 0.93 Å, order 0.97"], "dipole_D": 1.9, "symmetry_number": 1}}, "reaction_enthalpy_at_298_K_kJ_mol": {"ωB97M-V": 33.2, "PW6B95-D3(BJ)": 25.1, "PBE0-D3(BJ)": 26.5, "r²SCAN-D4": 40.6, "range": "15.5 kJ/mol, 49% of their mean size", "signs": "agree"}, "of_which_zero_point_kJ_mol": -8.2, "reaction_entropy_at_298_K_J_mol_K": -11.9, "ωB97M-V_reaction_free_energy_at_1_bar_kJ_mol": {"100 °C": 38.4, "200 °C": 40.5, "300 °C": 42.5, "400 °C": 44.5}, "paths": [{"whole_spin": "singlet", "tries": 160, "path": "The lowest found. A lower one may exist.", "stages": [{"imaginary_mode_cm-1": "223i", "enthalpy_over_the_free_reactants_at_298_K_kJ_mol": {"ωB97M-V": 89.9, "PW6B95-D3(BJ)": 86.0, "PBE0-D3(BJ)": 86.0, "r²SCAN-D4": 83.3, "range": "6.6 kJ/mol, 8% of their mean size", "signs": "agree"}, "of_which_zero_point_kJ_mol": 1.3, "entropy_at_298_K_J_mol_K": -176.4, "parting": ["W–F 2.45 Å, order 0.28", "H–N 1.50 Å, order 0.22"], "forming": ["W–N 2.04 Å, order 0.97", "H–F 1.02 Å, order 0.72"], "charge_on_the_first_reactants_atoms_e": -0.14, "structure_Å": "W 0.00 0.00 0.00; F 1.72 -0.70 0.08; F 1.44 1.78 -0.86; F -1.26 -0.19 1.35; F -1.10 1.41 -0.44; F 0.09 -0.16 -1.84; F -0.46 -1.79 -0.10; C 0.12 1.11 3.73; H 1.02 0.54 4.03; H -0.68 0.40 3.52; H -0.18 1.72 4.59; C 0.42 2.00 2.52; C 1.56 2.97 2.87; H 1.79 3.63 2.02; H 1.28 3.60 3.73; H 2.48 2.43 3.14; C -0.81 2.80 2.11; H -0.62 3.40 1.21; H -1.08 3.49 2.92; H -1.68 2.15 1.92; N 0.94 1.17 1.39; H 1.79 0.71 1.69; H 1.43 1.86 0.15"}], "lowest_complexes_found": [{"what": "the reactants' complex", "enthalpy_over_the_free_reactants_at_298_K_kJ_mol": {"ωB97M-V": -51.7, "PW6B95-D3(BJ)": -55.0, "PBE0-D3(BJ)": -48.9, "r²SCAN-D4": -52.7, "range": "6.1 kJ/mol, 12% of their mean size", "signs": "agree"}, "entropy_at_298_K_J_mol_K": -171.7, "parting": ["W–F 1.88 Å, order 0.98", "H–N 1.02 Å, order 0.95"], "forming": ["W–N 2.29 Å, order 0.52", "H–F 2.25 Å, order 0.00"], "charge_on_the_first_reactants_atoms_e": -0.28}]}], "rates": {"°C": [100, 200, 300, 400], "log10_rate_constant_cm3_per_molecule_and_s": {"ωB97M-V": [-28.3, -25.5, -23.7, -22.4], "PW6B95-D3(BJ)": [-27.7, -25.1, -23.3, -22.1], "PBE0-D3(BJ)": [-27.7, -25.1, -23.3, -22.1], "r²SCAN-D4": [-27.3, -24.8, -23.1, -21.9], "range": [1.0, 0.7, 0.6, 0.5]}, "ωB97M-V_log10_chance_per_collision": [-18.7, -16.0, -14.2, -13.0], "ωB97M-V_limited_at_300_°C_by": "a saddle", "ωB97M-V_tunnelling_factor_at_the_highest_saddle": [1.0, 1.0, 1.0, 1.0]}, "run_times": ["search over shapes, conformers and spins, with the learned potential OrbMol-v2, 4 runs (2 to 21 atoms): 12 to 72 s each on 4 vCPUs (AMD EPYC, Intel Xeon).", "ωB97X-D3(BJ) relaxations and vibrations, and single points in four functionals, in PySCF (7 atoms): 278 s on 8 vCPUs (AMD EPYC).", "ωB97X-D3(BJ) relaxations and vibrations, and single points in four functionals, in PySCF, 2 runs (2 to 16 atoms): 10 to 340 s each on 4 vCPUs (AMD EPYC).", "ωB97X-D3(BJ) relaxations and vibrations, and single points in four functionals, in PySCF (21 atoms): 1,398 s on 16 vCPUs (AMD EPYC).", "search for a reaction's path, with the learned potential OrbMol-v2, 2 runs (23 atoms): 834 to 1,064 s each on 16 vCPUs (AMD EPYC).", "ωB97X-D3(BJ) saddle search and vibrations, and single points in four functionals, in PySCF (23 atoms): 2,358 s on 16 vCPUs (AMD EPYC).", "ωB97X-D3(BJ) relaxation of a complex, its vibrations, and single points in four functionals, in PySCF (23 atoms): 4,134 s on 16 vCPUs (Intel Xeon)."]}